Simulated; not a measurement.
{"material": "P6₃/mmc WSe₂(0001) on Pnma Na₂S₅(110)", "family": "junctions of semiconductors and insulators", "design": {"substrate": "Na2S5", "film": "WSe2", "fit": 1}, "method": "One abrupt interface between two stoichiometric slabs in vacuum, at 0 K, with the film strained to the substrate. Indices are on the axes of each space group's standard setting. Each crystal was relaxed beforehand in r²SCAN+rVV10 in VASP. The learned potential PET-MAD ranked its faces and endings, and with D3 chose the arrangement, and but for magnetic metals and some other magnets set the film's thinning and inner displacements and each slab's far face, which DFT holds as they are. r²SCAN+rVV10 in our DFT code (PAW, 480 eV, dipole correction) relaxed up to 6 Å on each side of the interface, and the same atoms of each slab alone, for up to three pairs of endings. The values are those of the pair with the highest work of separation less the cost of its two cuts, which is the potential's less what the bare slabs gain in DFT. Band edges are those of the unstrained bulk crystals in HSE06, plus any spin–orbit shift from r²SCAN in VASP, lined up by the atoms' potentials in each slab's middle, and followed to the interface along any field there.", "check_against_measurements": {"summary": "The valence offsets were compared with published measurements on 103 pairs, whatever face was measured, and the conduction offsets on 40, many of them derived from measured gaps. They were 0.91 and 0.93 eV off (root mean square). Half of the valence offsets were within 0.38 eV, but 19 missed by over 1 eV, and the worst by 3.9 eV. Sorted afterwards, those with a face that is said to be made neutral by a partly filled plane, or with a warning of a field, did no better than predicting no change, and those with a gap of over 6 eV were about 1.2 eV off. The work and the dipole are unchecked. About a fifth of the library was added after this comparison: most of its magnets, ordered alloys and semimetals, every crystal of over 24 atoms, and those with Pr, Nd or a noble gas.", "properties": {"valence offset": {"bar": "missed, with a mean error in a change of 0.92 eV, against a bar of 0.35 and 1.76 for predicting no change", "least_change_taken_as_resolved": "0.95 eV"}, "conduction offset": {"bar": "missed, with a mean error in a change of 0.70 eV, against a bar of 0.35 and 1.42 for predicting no change", "least_change_taken_as_resolved": "0.95 eV"}}}, "warnings": ["Only those faces of Na₂S₅ that have small cells were tried, so it may have one of lower energy.", "Nothing tests how far the two crystals would react in time, or whether this interface could be grown. Other faces, endings or oxygen contents can give very different values."], "caution": "Some of these results are doubtful; see the notes after them.", "substrate": {"formula": "Na2S5", "space_group": "Pnma", "lattice_lengths_A": [7.573, 14.385, 5.74], "face": "(110)", "cells_in_the_ending": 1, "outer_planes_before_relaxing": "NaS, S at 0.9 Å, S₃ at 1.5 Å, Na₂ at 2.2 Å (the cut goes through a plane of NaS₂, and leaves it partly filled, with NaS)", "on_the_relaxed_bare_face": "each element's outermost atom lies at a depth of 0.0 Å for S and 0.3 Å for Na", "hse06_gap_eV": 2.78, "r2scan_rvv10_gap_without_spin_orbit_coupling_eV": 1.96, "spin_orbit_coupling_included": false, "bare_ionisation_energy_eV": 5.09, "bare_electron_affinity_eV": 2.31}, "film": {"formula": "WSe2", "space_group": "P6_3/mmc", "lattice_lengths_A": [3.299, 3.299, 13.083], "face": "(0001)", "cells_in_the_ending": 1, "outer_planes_before_relaxing": "Se, W at 1.7 Å", "on_the_relaxed_bare_face": "each element's outermost atom lies at a depth of 0.0 Å for Se and 1.7 Å for W", "note": "The lattice lengths are the unstrained crystal's, and the bare levels the strained film's.", "hse06_gap_eV": 1.42, "r2scan_rvv10_gap_without_spin_orbit_coupling_eV": 1.12, "spin_orbit_coupling_included": true, "bare_ionisation_energy_eV": 5.09, "bare_electron_affinity_eV": 3.68}, "fit": "10 cells of WSe₂(0001) on 1 of Na₂S₅(110), with [1-100] along [001], in 93.3 Å² and 204 atoms; the film is strained by +0.4% and −1.5% in the plane and +0.6% along its normal", "values": {"valence_offset_eV": 0.2, "conduction_offset_eV": -1.16, "work_of_separation_J_per_m2": 0.2, "shortest_distance_across_A": 3.03, "interface_dipole_eV": 0.21, "alignment": "straddling (type I), with the lower conduction edge in WSe₂ and the higher valence edge in WSe₂"}, "standard_errors": {}, "definitions": {"valence_offset_eV": "The film's valence edge less the substrate's.", "conduction_offset_eV": "The film's conduction edge less the substrate's.", "work_of_separation_J_per_m2": "The energy to part the interface into two relaxed slabs, with the film still strained.", "shortest_distance_across_A": "The shortest distance between an atom of the substrate and one of the film.", "interface_dipole_eV": "How far joining raises the film's levels against the substrate's, from where a common vacuum level puts them."}, "search": ["the learned potential PET-MAD, with D3's dispersion, relaxed 32 placings, and has a work of separation of 0.25 J/m² for this one", "Na₂S₅ ends, before relaxing and in one cell of its face, in NaS, S at 0.9 Å, S₃ at 1.5 Å, Na₂ at 2.2 Å (the cut goes through a plane of NaS₂, and leaves it partly filled, with NaS)", "WSe₂ ends, before relaxing and in one cell of its face, in Se, W at 1.7 Å"], "other_endings": [], "bonding": "shortest distance across 3.03 Å (Se–Na, the film's atom first); contacts within 1.17 times their covalent radii and 0.7 Å of both atoms' shortest: Se–Na 3.2 per nm² at 3.03–3.25 Å", "structure": {"cell_A": [[5.74, 0.0, 0.0], [0.0, 16.257, 0.0], [0.0, 0.0, 60.48]], "symbols": "S Na S S S S Na Na S S S S S Na Na S S S S S Na Na S S S S S Na Na S S S S S Na Na S S S S S Na Na S S S S S Na Na S S S S S Na Na S S S S S Na Na S S S S S Na Na S S S S S Na Na S S S S Na S Se W Se Se W Se Se W Se Se W Se Se W Se Se W Se Se W Se Se W Se Se W Se Se W Se Se W Se Se W Se Se W Se Se W Se Se W Se Se W Se Se W Se Se W Se Se W Se Se W Se Se W Se Se W Se Se W Se Se W Se Se W Se Se W Se Se W Se Se W Se Se W Se Se W Se Se W Se Se W Se Se W Se Se W Se Se W Se Se W Se Se W Se Se W Se Se W Se Se W Se", "substrate_atoms": 84, "positions_from_the_learned_potential_A": [[4.97, 3.69, 7.02], [1.48, 5.38, 7.34], [0.86, 2.81, 7.93], [4.07, 5.0, 8.37], [4.86, 10.51, 8.48], [5.03, 6.87, 8.37], [2.9, 8.74, 9.38], [0.05, 0.57, 9.38], [0.68, 10.55, 9.78], [0.86, 6.74, 9.72], [1.56, 12.45, 9.79], [3.55, 2.2, 10.35], [4.77, 14.57, 10.48], [1.22, 3.99, 10.53], [4.08, 11.83, 11.06], [1.98, 1.23, 11.26], [0.67, 13.62, 11.26], [4.47, 3.37, 11.81], [3.87, 9.1, 11.91], [3.52, 5.22, 11.91], [0.02, 7.06, 12.51], [2.88, 15.13, 12.54], [2.23, 8.9, 13.13], [1.92, 5.04, 13.2], [1.3, 10.74, 13.24], [5.1, 0.48, 13.69], [3.82, 12.84, 13.82], [1.69, 2.29, 13.84], [4.56, 10.05, 14.54], [0.95, 15.77, 14.56], [2.23, 11.87, 14.7], [4.16, 1.61, 15.15], [4.79, 7.31, 15.19], [5.1, 3.45, 15.25], [2.87, 5.29, 15.87], [0.0, 13.42, 15.87], [0.64, 7.13, 16.49], [0.95, 3.28, 16.55], [1.57, 8.98, 16.59], [3.51, 14.97, 17.04], [4.79, 11.08, 17.17], [1.18, 0.53, 17.19], [4.05, 8.29, 17.89], [1.92, 14.0, 17.91], [0.64, 10.11, 18.05], [4.44, 16.1, 18.5], [3.82, 5.54, 18.54], [3.51, 1.69, 18.6], [0.0, 3.53, 19.22], [2.87, 11.66, 19.22], [2.23, 5.37, 19.84], [1.92, 1.51, 19.9], [1.3, 7.21, 19.94], [5.1, 13.21, 20.39], [3.82, 9.31, 20.52], [1.69, 15.02, 20.54], [4.56, 6.53, 21.24], [0.95, 12.24, 21.26], [2.23, 8.34, 21.4], [4.16, 14.34, 21.85], [4.79, 3.78, 21.89], [5.11, 16.18, 21.98], [2.9, 1.73, 22.61], [0.0, 9.98, 22.56], [0.71, 3.62, 23.11], [0.97, 15.98, 23.26], [1.63, 5.48, 23.18], [3.5, 11.48, 23.97], [4.87, 7.62, 23.74], [1.16, 13.25, 24.12], [4.13, 4.76, 24.49], [1.84, 10.52, 24.69], [0.71, 6.66, 24.64], [4.39, 12.6, 25.48], [3.78, 2.04, 25.42], [3.49, 14.5, 25.54], [0.05, 0.07, 25.86], [2.98, 8.27, 25.66], [2.16, 2.05, 26.71], [1.89, 14.45, 26.78], [1.19, 3.89, 26.42], [3.79, 5.98, 26.95], [4.47, 3.45, 27.79], [1.95, 5.38, 27.63], [3.81, 8.27, 53.46], [2.85, 6.65, 51.79], [3.81, 8.27, 50.13], [2.86, 6.65, 46.81], [3.82, 8.28, 45.14], [2.86, 6.65, 43.47], [3.81, 8.28, 40.23], [2.85, 6.65, 38.56], [3.81, 8.28, 36.89], [2.85, 6.66, 33.62], [3.82, 8.28, 31.95], [2.85, 6.66, 30.31], [3.81, 11.52, 53.46], [2.85, 9.9, 51.79], [3.81, 11.52, 50.13], [2.86, 9.9, 46.81], [3.82, 11.53, 45.14], [2.86, 9.91, 43.47], [3.81, 11.53, 40.23], [2.85, 9.91, 38.56], [3.81, 11.53, 36.89], [2.85, 9.93, 33.58], [3.82, 11.52, 31.89], [2.86, 9.88, 30.24], [0.94, 9.9, 53.46], [5.72, 8.27, 51.79], [0.94, 9.9, 50.13], [5.73, 8.28, 46.81], [0.95, 9.9, 45.14], [5.73, 8.28, 43.47], [0.94, 9.91, 40.23], [5.72, 8.28, 38.56], [0.94, 9.91, 36.89], [5.73, 8.29, 33.61], [0.95, 9.9, 31.91], [5.72, 8.26, 30.26], [3.81, 14.78, 53.46], [2.85, 13.15, 51.79], [3.81, 14.77, 50.13], [2.86, 13.16, 46.81], [3.82, 14.78, 45.14], [2.86, 13.16, 43.47], [3.81, 14.78, 40.23], [2.85, 13.16, 38.56], [3.81, 14.78, 36.89], [2.86, 13.16, 33.54], [3.82, 14.77, 31.86], [2.87, 13.14, 30.19], [0.94, 13.15, 53.46], [5.72, 11.52, 51.79], [0.94, 13.15, 50.13], [5.73, 11.53, 46.81], [0.95, 13.16, 45.14], [5.73, 11.53, 43.47], [0.94, 13.16, 40.23], [5.72, 11.53, 38.56], [0.94, 13.16, 36.89], [5.73, 11.54, 33.55], [0.95, 13.15, 31.86], [5.73, 11.51, 30.21], [3.81, 1.77, 53.46], [2.85, 0.14, 51.79], [3.81, 1.77, 50.13], [2.86, 0.15, 46.81], [3.82, 1.78, 45.14], [2.86, 0.15, 43.47], [3.81, 1.78, 40.23], [2.85, 0.15, 38.56], [3.81, 1.78, 36.89], [2.85, 0.12, 33.55], [3.81, 1.76, 31.91], [2.86, 0.15, 30.2], [0.94, 0.14, 53.46], [5.72, 14.78, 51.79], [0.94, 0.14, 50.13], [5.73, 14.78, 46.81], [0.95, 0.15, 45.14], [5.73, 14.78, 43.47], [0.94, 0.15, 40.23], [5.72, 14.78, 38.56], [0.94, 0.15, 36.89], [5.72, 14.77, 33.53], [0.95, 0.13, 31.87], [5.73, 14.77, 30.18], [3.81, 5.02, 53.46], [2.85, 3.4, 51.79], [3.81, 5.02, 50.13], [2.86, 3.4, 46.81], [3.82, 5.03, 45.14], [2.86, 3.4, 43.47], [3.81, 5.03, 40.23], [2.85, 3.4, 38.56], [3.81, 5.03, 36.89], [2.85, 3.37, 33.6], [3.81, 5.02, 31.96], [2.85, 3.41, 30.28], [0.94, 3.4, 53.46], [5.72, 1.77, 51.79], [0.94, 3.39, 50.13], [5.73, 1.78, 46.81], [0.95, 3.4, 45.14], [5.73, 1.78, 43.47], [0.94, 3.4, 40.23], [5.72, 1.78, 38.56], [0.94, 3.4, 36.89], [5.72, 1.74, 33.57], [0.94, 3.39, 31.93], [5.72, 1.78, 30.23], [0.94, 6.65, 53.46], [5.72, 5.02, 51.79], [0.94, 6.65, 50.13], [5.73, 5.03, 46.81], [0.95, 6.65, 45.14], [5.73, 5.03, 43.47], [0.94, 6.65, 40.23], [5.72, 5.03, 38.56], [0.94, 6.65, 36.89], [5.72, 5.01, 33.61], [0.94, 6.65, 31.96], [5.71, 5.03, 30.29]], "relaxed_positions_A": [[4.97, 3.69, 7.02], [1.48, 5.38, 7.34], [0.86, 2.81, 7.93], [4.07, 5.0, 8.37], [4.86, 10.51, 8.48], [5.03, 6.87, 8.37], [2.9, 8.74, 9.38], [0.05, 0.57, 9.38], [0.68, 10.55, 9.78], [0.86, 6.74, 9.72], [1.56, 12.45, 9.79], [3.55, 2.2, 10.35], [4.77, 14.57, 10.48], [1.22, 3.99, 10.53], [4.08, 11.83, 11.06], [1.98, 1.23, 11.26], [0.67, 13.62, 11.26], [4.47, 3.37, 11.81], [3.87, 9.1, 11.91], [3.52, 5.22, 11.91], [0.02, 7.06, 12.51], [2.88, 15.13, 12.54], [2.23, 8.9, 13.13], [1.92, 5.04, 13.2], [1.3, 10.74, 13.24], [5.1, 0.48, 13.69], [3.82, 12.84, 13.82], [1.69, 2.29, 13.84], [4.56, 10.05, 14.54], [0.95, 15.77, 14.56], [2.23, 11.87, 14.7], [4.16, 1.61, 15.15], [4.79, 7.31, 15.19], [5.1, 3.45, 15.25], [2.87, 5.29, 15.87], [0.0, 13.42, 15.87], [0.64, 7.13, 16.49], [0.95, 3.28, 16.55], [1.57, 8.98, 16.59], [3.51, 14.97, 17.04], [4.79, 11.08, 17.17], [1.18, 0.53, 17.19], [4.05, 8.29, 17.89], [1.92, 14.0, 17.91], [0.64, 10.11, 18.05], [4.44, 16.1, 18.5], [3.82, 5.54, 18.54], [3.51, 1.69, 18.6], [0.0, 3.53, 19.22], [2.87, 11.66, 19.22], [2.23, 5.37, 19.84], [1.92, 1.51, 19.9], [1.3, 7.21, 19.94], [5.1, 13.21, 20.39], [3.82, 9.31, 20.52], [1.69, 15.02, 20.54], [4.56, 6.53, 21.24], [0.95, 12.24, 21.26], [2.23, 8.34, 21.4], [4.16, 14.34, 21.85], [4.79, 3.78, 21.89], [5.11, 16.18, 21.96], [2.9, 1.72, 22.6], [-0.01, 9.99, 22.57], [0.7, 3.62, 23.12], [0.97, 15.99, 23.26], [1.62, 5.47, 23.18], [3.48, 11.49, 23.97], [4.86, 7.61, 23.74], [1.14, 13.25, 24.13], [4.09, 4.77, 24.47], [1.82, 10.51, 24.71], [0.69, 6.63, 24.64], [4.38, 12.61, 25.49], [3.77, 2.02, 25.4], [3.46, 14.48, 25.54], [0.02, 0.01, 25.86], [2.98, 8.25, 25.66], [2.16, 2.03, 26.72], [1.88, 14.45, 26.84], [1.21, 3.87, 26.4], [3.8, 5.95, 26.96], [4.5, 3.42, 27.75], [1.95, 5.34, 27.64], [3.82, 8.26, 53.42], [2.86, 6.64, 51.75], [3.82, 8.26, 50.08], [2.86, 6.65, 46.77], [3.82, 8.27, 45.09], [2.86, 6.65, 43.42], [3.82, 8.27, 40.19], [2.86, 6.65, 38.51], [3.82, 8.27, 36.84], [2.86, 6.66, 33.64], [3.83, 8.28, 31.96], [2.86, 6.66, 30.32], [3.82, 11.52, 53.42], [2.86, 9.89, 51.75], [3.82, 11.51, 50.08], [2.86, 9.9, 46.77], [3.82, 11.52, 45.09], [2.86, 9.9, 43.42], [3.82, 11.52, 40.19], [2.86, 9.9, 38.51], [3.82, 11.52, 36.84], [2.86, 9.92, 33.6], [3.82, 11.52, 31.9], [2.86, 9.88, 30.25], [0.95, 9.89, 53.42], [5.73, 8.26, 51.75], [0.95, 9.89, 50.08], [5.73, 8.27, 46.77], [0.95, 9.9, 45.09], [5.73, 8.27, 43.42], [0.95, 9.9, 40.19], [5.72, 8.27, 38.51], [0.95, 9.9, 36.84], [5.73, 8.29, 33.62], [0.96, 9.9, 31.92], [5.72, 8.26, 30.27], [3.82, 14.77, 53.42], [2.86, 13.14, 51.75], [3.82, 14.77, 50.08], [2.86, 13.15, 46.77], [3.82, 14.77, 45.09], [2.86, 13.15, 43.42], [3.82, 14.78, 40.19], [2.86, 13.15, 38.51], [3.82, 14.77, 36.84], [2.86, 13.15, 33.56], [3.82, 14.77, 31.88], [2.87, 13.14, 30.2], [0.95, 13.14, 53.42], [5.73, 11.52, 51.75], [0.95, 13.14, 50.08], [5.73, 11.52, 46.77], [0.95, 13.15, 45.09], [5.73, 11.52, 43.42], [0.95, 13.15, 40.19], [5.72, 11.52, 38.51], [0.95, 13.15, 36.84], [5.73, 11.54, 33.57], [0.96, 13.14, 31.87], [5.73, 11.5, 30.22], [3.82, 1.76, 53.42], [2.86, 0.14, 51.75], [3.82, 1.76, 50.08], [2.86, 0.14, 46.77], [3.82, 1.77, 45.09], [2.86, 0.14, 43.42], [3.82, 1.77, 40.19], [2.86, 0.14, 38.51], [3.82, 1.77, 36.84], [2.85, 0.11, 33.57], [3.82, 1.75, 31.93], [2.86, 0.15, 30.21], [0.95, 0.14, 53.42], [5.73, 14.77, 51.75], [0.95, 0.13, 50.08], [5.73, 14.77, 46.77], [0.95, 0.14, 45.09], [5.73, 14.77, 43.42], [0.95, 0.14, 40.19], [5.72, 14.77, 38.51], [0.95, 0.14, 36.84], [5.73, 14.76, 33.55], [0.96, 0.13, 31.89], [5.73, 14.77, 30.2], [3.82, 5.01, 53.42], [2.86, 3.39, 51.75], [3.82, 5.01, 50.08], [2.86, 3.39, 46.77], [3.82, 5.02, 45.09], [2.86, 3.39, 43.42], [3.82, 5.02, 40.19], [2.86, 3.39, 38.51], [3.82, 5.02, 36.84], [2.85, 3.37, 33.62], [3.81, 5.02, 31.97], [2.86, 3.4, 30.3], [0.95, 3.39, 53.42], [5.73, 1.76, 51.75], [0.95, 3.39, 50.08], [5.73, 1.77, 46.77], [0.95, 3.39, 45.09], [5.73, 1.77, 43.42], [0.95, 3.4, 40.19], [5.72, 1.77, 38.51], [0.95, 3.39, 36.84], [5.73, 1.74, 33.59], [0.94, 3.39, 31.95], [5.72, 1.78, 30.25], [0.95, 6.64, 53.42], [5.73, 5.01, 51.75], [0.95, 6.64, 50.08], [5.73, 5.02, 46.77], [0.95, 6.65, 45.09], [5.73, 5.02, 43.42], [0.95, 6.65, 40.19], [5.72, 5.02, 38.51], [0.95, 6.65, 36.84], [5.73, 5.01, 33.63], [0.95, 6.65, 31.97], [5.71, 5.03, 30.3]], "largest_force_eV_per_A": 0.035}, "notes_on_the_results": {"warnings": ["Na₂S₅'s bare levels, and so the dipole, are those of its partly filled plane, and may be far from a real surface's. So may the line-up, where the crystals hardly bond."]}, "run_times": ["structure search with the learned potential PET-MAD and D3 (204 atoms): 404 s on 16 vCPUs (AMD EPYC).", "r²SCAN+rVV10 potentials and edges of a bulk crystal in our DFT code, 2 runs (6 to 28 atoms): 6 to 12 s each on 16 vCPUs (AMD EPYC).", "HSE06 band edges of a bulk crystal in our DFT code (28 atoms): 9 s on 60 vCPUs (AMD EPYC).", "HSE06 band edges of a bulk crystal in our DFT code (6 atoms): 15 s on 16 vCPUs (AMD EPYC).", "r²SCAN+rVV10 relaxation of a slab in our DFT code, 3 runs (84 to 204 atoms): 72 to 1,084 s each on 16 vCPUs (AMD EPYC, Intel Xeon).", "r²SCAN+rVV10 single point of a slab in our DFT code, 3 runs (84 to 204 atoms): 32 to 325 s each on 16 vCPUs (AMD EPYC, Intel Xeon)."]}